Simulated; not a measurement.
{"subject": "Segregation of Ni to the Σ19 (116)[1-10] symmetric tilt boundary of Mo (bcc)", "series": ["Guests at the Σ19 (116)[1-10] symmetric tilt boundary of Mo (bcc), in which the guest changes", "Ni at the grain boundaries of Mo (bcc), in which the boundary changes", "Ni at the Σ19 (116)[1-10] symmetric tilt boundary of bcc metals, in which the host changes"], "method": "Plane-wave PAW r²SCAN, at a cutoff of 480 eV, with no spin–orbit coupling, zero-point energy or entropy. The periodic cell has 108 sites and one guest for every 0.61 nm² of the boundary, 8.2 Å from its images. Its size is fixed, and its second boundary, whose atoms are held, is 14.1 Å away. The learned potential PET-MAD proposed forms at the boundary from 30 starts. r²SCAN relaxed 7 of those forms, mostly the likeliest to be lowest. The perfect crystal, in a cell of 128 sites, was searched likewise. The starts had the guest both on sites and in holes, and an atom that it replaces goes to the perfect crystal. A guest beside a vacancy wasn't tried, and a large one may lie lower there. Relaxations ran to 0.015 eV/Å, looser than the program's default, on 6 k-points with a Gaussian smearing of 0.25 eV. Each energy is a single point on 32 k-points, at a smearing of 0.15 eV, with a search for lower electronic states, extrapolated to no smearing. In those the program solves a few k-points and interpolates to the rest, which isn't its default, and the search's trials take a coarser mesh. The other cells' meshes are about as dense. The other methods are such single points on r²SCAN's lowest structures, scaled to their own volume of Mo: PBEsol (360 eV, lengths × 0.9932) and RPBE (360 eV, lengths × 1.008). Neighbours are an element's atoms up to 1.25 times as far as its nearest. A segregation energy is a form's energy less that of the guest's lowest form in the perfect crystal, so a negative one means that the boundary binds it. Whether the guest would dissolve or precipitate isn't tested.", "known_errors": "In our tests on 14 cases in metals, twice the area moved the lowest segregation energy by 0.04 eV on average (6% of the mean size, and at most 0.20 eV), and the change in the work of separation by 0.05 eV on average (5% of the mean size, and at most 0.39 eV). Harder searches on other potentials found a form over 0.05 eV lower, in the bulk or at the boundary, in none of 40 random cases, and on the faces in 1 of 40.", "lab_check": "This sort missed its lab check, of segregation energies in metals. Differences between guests' enthalpies in one metal were off by 0.43 eV, or 139% of their measured size. The median of three of our higher-energy boundaries stood for a polycrystal. Ours is the lowest site's energy at 0 K, while a measurement is made hot, and averages over many sites.", "clean_boundary": {"method": "r²SCAN", "crystal": "bcc", "sigma": 19, "disorientation_deg": 26.53, "energy_J_m2": 2.155, "excess_volume_A": 0.3, "work_of_separation_J_m2": 4.65, "roomiest_hole_radius_A": 2.23, "roomiest_hole_radius_in_the_bulk_A": 1.76, "repeat_in_coincidence_cells": 1, "found_by": "A search of 2,052 trials on interatomic potentials, ranked by the learned PET-MAD, varied the grains' slide, the boundary's number of atoms and its repeat, at the crystal's composition. r²SCAN relaxed the lowest candidates, and this is the lowest of those that ended soundly, or the simplest that ties with it. Another form lies within 3% of its energy."}, "in_the_perfect_crystal": [{"form": "in place of Mo", "r²SCAN": {"site_without_the_guest": {"neighbours": "14 Mo at a mean 2.91 Å", "Voronoi_volume_A3": 15.6}, "guest_to_neighbours_A": {"Mo": [2.73, 2.73, 2.73, 2.73, 2.73, 2.74, 2.74, 2.74, 3.09, 3.09, 3.1, 3.1, 3.1, 3.1]}, "guest_Voronoi_volume_A3": 15.5, "largest_move_of_the_host_A": 0.06, "guest_Bader_charge_e": -0.45}}], "at_the_boundary": [{"form": "in place of Mo, 0.5 Å from the plane (the tightest site)", "such_places_per_nm2": 3.27, "r²SCAN": {"site_without_the_guest": {"neighbours": "11 Mo at a mean 2.75 Å", "Voronoi_volume_A3": 14.7}, "guest_to_neighbours_A": {"Mo": [2.47, 2.53, 2.58, 2.6, 2.6, 2.6, 2.6, 2.74, 2.76, 3.01, 3.01]}, "guest_Voronoi_volume_A3": 13.6, "largest_move_of_the_host_A": 0.34, "guest_Bader_charge_e": -0.76, "segregation_energy_eV": -1.76}}, {"form": "in place of Mo, 0.9 Å from the plane", "such_places_per_nm2": 3.27, "r²SCAN": {"site_without_the_guest": {"neighbours": "11 Mo at a mean 2.79 Å", "Voronoi_volume_A3": 15.7}, "guest_to_neighbours_A": {"Mo": [2.43, 2.57, 2.57, 2.57, 2.58, 2.62, 2.62, 2.72, 2.79, 3.01, 3.01]}, "guest_Voronoi_volume_A3": 13.6, "largest_move_of_the_host_A": 0.78, "guest_Bader_charge_e": -0.77, "segregation_energy_eV": -1.58}}, {"form": "in place of Mo, 1.9 Å from the plane", "such_places_per_nm2": 3.27, "r²SCAN": {"site_without_the_guest": {"neighbours": "13 Mo at a mean 2.88 Å", "Voronoi_volume_A3": 15.7}, "guest_off_that_site_A": 0.41, "guest_to_neighbours_A": {"Mo": [2.41, 2.57, 2.57, 2.58, 2.61, 2.62, 2.62, 2.72, 2.8]}, "guest_Voronoi_volume_A3": 13.6, "largest_move_of_the_host_A": 0.94, "guest_Bader_charge_e": -0.76, "segregation_energy_eV": -1.41}}, {"form": "interstitial, 0.4 Å from the plane", "such_places_per_nm2": 3.27, "r²SCAN": {"nearest_site_of_the_clean_cell_A": 2.13, "guest_to_neighbours_A": {"Mo": [2.34, 2.39, 2.46, 2.48, 2.5, 2.51, 2.61]}, "guest_Voronoi_volume_A3": 13.6, "largest_move_of_the_host_A": 0.22, "guest_Bader_charge_e": -0.77, "segregation_energy_eV": -1.34}}, {"form": "interstitial, 0.9 Å from the plane", "such_places_per_nm2": 3.27, "r²SCAN": {"nearest_site_of_the_clean_cell_A": 1.93, "guest_to_neighbours_A": {"Mo": [2.29, 2.37, 2.49, 2.49, 2.54, 2.57, 2.63]}, "guest_Voronoi_volume_A3": 13.8, "largest_move_of_the_host_A": 0.36, "guest_Bader_charge_e": -0.76, "segregation_energy_eV": -1.29}}, {"form": "in place of Mo, 2.3 Å from the plane", "such_places_per_nm2": 3.27, "r²SCAN": {"site_without_the_guest": {"neighbours": "13 Mo at a mean 2.89 Å", "Voronoi_volume_A3": 16.2}, "guest_off_that_site_A": 0.31, "guest_to_neighbours_A": {"Mo": [2.52, 2.64, 2.64, 2.66, 2.67, 2.68, 2.68, 2.83, 2.9, 3.08, 3.09]}, "guest_Voronoi_volume_A3": 15.2, "largest_move_of_the_host_A": 0.36, "guest_Bader_charge_e": -0.56, "segregation_energy_eV": -0.6}}, {"form": "in place of Mo, 1.0 Å from the plane (the roomiest site)", "such_places_per_nm2": 3.27, "r²SCAN": {"site_without_the_guest": {"neighbours": "11 Mo at a mean 2.99 Å", "Voronoi_volume_A3": 19.6}, "guest_to_neighbours_A": {"Mo": [2.59, 2.69, 2.69, 2.69, 2.83, 3.0, 3.0, 3.01, 3.07, 3.21, 3.22]}, "guest_Voronoi_volume_A3": 18.5, "largest_move_of_the_host_A": 0.2, "guest_Bader_charge_e": -0.42, "segregation_energy_eV": -0.26}}], "lowest_form": {"segregation_energy_eV": {"r²SCAN": -1.76, "PBEsol": -1.71, "RPBE": -1.51}, "agreement": "The methods agree on the sign. In r²SCAN, PBEsol and RPBE the boundary binds the guest. They span 0.25 eV, or 14% of the largest."}, "cohesion": {"method": "The cell is parted at the weakest cut that was found for the clean boundary (others may be as weak) by 13 Å of vacuum, with a dipole correction, and relaxed. The change in the work of separation is the guest's energy on the faces less that in its lowest form at the boundary (Rice and Wang's measure), so a positive one strengthens it and a negative one embrittles it. This is ideal brittle parting, with no plasticity, and it matters only as far as the guest gathers there. r²SCAN relaxed 3 of the potential's forms on the faces. Some places that would also draw an added Mo atom out of the perfect crystal aren't counted for an added guest.", "lab_check": "This sort passed its lab check, of the sign of a guest's effect on cohesion in metals. Most of those measurements are loose, and the size of the change is unchecked.", "with_the_guest_in_its_lowest_form_on_or_just_under_either_face": {"form": "in place of Mo, 0.7 Å beneath the outermost plane of a face, though open to the vacuum", "r²SCAN": {"site_without_the_guest": {"neighbours": "5 Mo at a mean 2.67 Å"}, "guest_to_neighbours_A": {"Mo": [2.51, 2.53, 2.53, 2.58, 2.76, 3.09, 3.09]}, "largest_move_of_the_host_A": 0.12, "guest_Bader_charge_e": -0.52, "change_in_work_function_eV": 0.0, "segregation_energy_eV": -1.74}, "change_in_work_of_separation_eV_per_guest": {"r²SCAN": 0.02, "PBEsol": 0.06, "RPBE": -0.11}, "at_this_coverage": {"r²SCAN": {"J_m2": 0.01, "percent_of_the_clean_work": 0.1}}, "agreement": "The methods disagree on the sign. In RPBE it lowers the work of separation of the boundary. In PBEsol it raises the work of separation of the boundary. In r²SCAN the value is within 0.05 eV of zero. They span 0.17 eV, or 155% of the largest."}, "with_the_guest_left_where_that_cut_finds_it": {"form": "in place of Mo, 0.3 Å beneath the outermost plane of a face", "r²SCAN": {"site_without_the_guest": {"neighbours": "5 Mo at a mean 2.65 Å"}, "guest_to_neighbours_A": {"Mo": [2.46, 2.51, 2.51, 2.57, 2.68, 2.99, 2.99]}, "largest_move_of_the_host_A": 0.16, "guest_Bader_charge_e": -0.59, "change_in_work_function_eV": 0.19, "segregation_energy_eV": -1.68}, "change_in_work_of_separation_eV_per_guest": {"r²SCAN": 0.08, "PBEsol": 0.12, "RPBE": -0.05}, "at_this_coverage": {"r²SCAN": {"J_m2": 0.02, "percent_of_the_clean_work": 0.5}}, "agreement": "In r²SCAN and PBEsol it raises the work of this parting, which isn't the easiest. In RPBE the value is within 0.05 eV of zero. They span 0.17 eV, or 142% of the largest."}}, "structure": {"about": "The lowest form at the boundary, relaxed in r²SCAN, in Å, from the guest outwards. The boundary is normal to z.", "cell": [[4.456, 6.867, 0.0], [-4.456, 6.867, 0.0], [0.0, 0.0, 28.196]], "atoms": "Ni 0.00 0.00 0.00; Mo 0.00 -1.87 1.61; Mo 0.00 -1.95 -1.61; Mo 0.00 2.58 0.14; Mo 2.19 0.37 -1.34; Mo -2.20 0.36 -1.34; Mo 2.23 0.39 1.29; Mo -2.23 0.40 1.29; Mo 0.00 0.73 2.64; Mo 0.00 0.68 -2.67; Mo 2.18 -2.07 -0.02; Mo -2.18 -2.07 -0.02; Mo 2.23 -1.47 3.15; Mo -2.23 -1.47 3.15; Mo -2.22 -1.53 -3.17; Mo 2.22 2.89 2.01; Mo 2.22 -1.53 -3.17; Mo -2.22 2.89 2.01; Mo -2.23 2.86 -2.06; Mo 2.23 2.86 -2.06; Mo 0.00 -4.25 0.44; Mo 0.00 -1.09 4.70; Mo 0.00 3.18 -3.63; Mo 0.00 3.23 3.61; Mo 0.00 -1.16 -4.71; Mo 2.23 1.09 4.21; Mo -2.23 1.09 4.21; Mo 2.23 1.04 -4.24; Mo -2.23 1.04 -4.24; Mo 0.00 -3.63 3.64; Mo 0.00 4.91 -1.61; Mo 0.00 -3.68 -3.67; Mo 0.00 4.98 1.61; Mo 0.00 1.44 5.71; Mo 0.00 1.37 -5.73; Mo 2.23 -3.27 5.17; Mo -2.23 -3.27 5.17; Mo 2.23 -3.33 -5.21; Mo -2.23 -3.33 -5.21; Mo 2.22 -0.73 6.24; Mo -2.23 -0.73 6.24; Mo 2.23 -0.80 -6.25; Mo -2.23 -0.80 -6.25; Mo 0.00 -6.11 2.75; Mo 0.00 -6.15 -2.78; Mo 0.00 -6.84 -0.05; Mo 0.00 -2.90 6.73; Mo 0.00 -2.98 -6.75; Mo 0.00 5.71 -4.70; Mo 0.00 5.77 4.69; Mo 0.00 -0.36 7.77; Mo 0.00 3.89 -6.74; Mo 0.00 3.96 6.72; Mo 0.00 -0.44 -7.80; Mo 2.23 1.73 -7.29; Mo -2.23 1.73 -7.29; Mo 2.23 1.81 7.28; Mo -2.23 1.81 7.28; Mo 0.00 -5.42 5.74; Mo 0.00 -5.49 -5.77; Mo 2.23 -2.54 8.27; Mo -2.23 -2.54 8.27; Mo 2.23 -2.62 -8.30; Mo -2.23 -2.62 -8.30; Mo 0.00 2.16 8.80; Mo 0.00 2.09 -8.85; Mo -2.23 0.01 9.33; Mo 2.23 0.01 9.33; Mo 2.23 -0.09 -9.33; Mo -2.23 -0.09 -9.33; Mo 0.00 -4.70 8.81; Mo 0.00 -2.20 9.76; Mo 0.00 -4.78 -8.85; Mo 0.00 -2.27 -9.82; Mo 0.00 6.42 -7.79; Mo 0.00 6.50 7.77; Mo 0.00 4.67 9.77; Mo 0.00 4.60 -9.82; Mo 0.00 0.39 10.86; Mo 0.00 0.28 -10.89; Mo 2.23 2.44 -10.39; Mo -2.23 2.44 -10.39; Mo -2.23 2.53 10.38; Mo 2.23 2.53 10.38; Mo -2.23 -1.85 11.27; Mo 2.23 -1.85 11.27; Mo 2.23 -1.93 -11.31; Mo -2.23 -1.93 -11.31; Mo 0.00 2.87 11.95; Mo 0.00 2.78 -11.99; Mo 0.00 -4.00 11.95; Mo 0.00 -6.47 10.86; Mo 2.23 0.68 -12.43; Mo -2.23 0.68 -12.43; Mo 0.00 -4.08 -11.99; Mo 2.23 0.82 12.49; Mo -2.23 0.82 12.49; Mo 0.00 -6.59 -10.89; Mo 0.00 -1.48 12.66; Mo 0.00 -1.58 -12.77; Mo 0.00 5.38 12.66; Mo 0.00 5.29 -12.77; Mo 0.00 0.95 14.05; Mo 2.23 3.08 -13.61; Mo -2.23 3.08 -13.61; Mo 2.23 -1.22 14.04; Mo -2.23 -1.22 14.04; Mo 0.00 -5.91 14.05"}, "run_times": ["relaxations with the learned potential PET-MAD, which propose the guest's sites, 3 runs (108 to 128 atoms): 81 to 167 s each on 16 vCPUs (AMD EPYC, Intel Xeon).", "r²SCAN relaxation, 7 runs (108 to 128 atoms): 139 to 1,028 s each on 8 vCPUs (AMD EPYC, Intel Xeon).", "r²SCAN relaxation, in which at least one calculation stopped for want of memory, 9 runs: 397 to 1,931 s each on 8 vCPUs (AMD EPYC, Intel Xeon).", "r²SCAN relaxation (128 atoms): 18 s on one H200.", "r²SCAN relaxation, 4 runs (108 to 129 atoms): 16 to 41 s each on one H100.", "r²SCAN single point, with a search for lower electronic states, in the DFT code, 11 runs (108 to 128 atoms): 27 to 68 s each on one H100.", "r²SCAN single point, with a search for lower electronic states, in the DFT code (128 atoms): 38 s on one H200.", "PBEsol stresses of the perfect crystal, for its lattice, in the DFT code (1 atoms): 5 s on 16 vCPUs (AMD EPYC).", "PBEsol single point, with a search for lower electronic states, in the DFT code (128 atoms): 30 s on one H200.", "PBEsol single point, with a search for lower electronic states, in the DFT code, 4 runs (108 to 128 atoms): 22 to 36 s each on one H100.", "RPBE stresses of the perfect crystal, for its lattice, in the DFT code (1 atoms): 4 s on 16 vCPUs (AMD EPYC).", "RPBE single point, with a search for lower electronic states, in the DFT code, 2 runs (128 atoms): 15 to 21 s each on one H200.", "r²SCAN relaxation, 7 runs (108 to 109 atoms): 404 to 1,703 s each on 16 vCPUs (Intel Xeon).", "r²SCAN single point, with a search for lower electronic states, in the DFT code (108 atoms): 525 s on 16 vCPUs (AMD EPYC).", "PBEsol single point, with a search for lower electronic states, in the DFT code, 2 runs (108 atoms): 715 to 1,194 s each on 8 vCPUs (AMD EPYC, Intel Xeon).", "RPBE single point, with a search for lower electronic states, in the DFT code, 2 runs (108 atoms): 498 to 812 s each on 8 vCPUs (Intel Xeon).", "RPBE single point, with a search for lower electronic states, in the DFT code, 3 runs (108 atoms): 26 to 28 s each on one H100."]}